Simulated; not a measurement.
{"material": "P4/nmm SnO(001) on F-43m NbRuSb(100)", "family": "junctions of semiconductors and insulators", "design": {"substrate": "NbRuSb", "film": "SnO", "fit": 1}, "method": "One abrupt interface between two stoichiometric slabs in vacuum, at 0 K, with the film strained to the substrate. Each crystal was relaxed beforehand in r²SCAN+rVV10 in VASP. The learned potential PET-MAD ranked its faces and endings, and with D3 chose the arrangement, and but for a ferromagnet set the film's thinning and inner displacements and each slab's far face, which DFT holds as they are. r²SCAN+rVV10 in our DFT code (PAW, 480 eV, dipole correction) relaxed up to 6 Å on each side of the interface, and the same atoms of each slab alone, for up to three pairs of endings. The values are those of the pair with the highest work of separation less what its two cuts cost in the potential. Band edges are those of the unstrained bulk crystals in HSE06, plus any spin–orbit shift from r²SCAN in VASP, lined up by the atoms' potentials in each slab's middle, and followed to the interface along any field there.", "check_against_measurements": {"summary": "The valence offsets were compared with published measurements on 103 pairs, whatever face was measured, and the conduction offsets on 40, many of them derived from measured gaps. They were 0.91 and 0.93 eV off (root mean square). Half of the valence offsets were within 0.38 eV, but 19 missed by over 1 eV, and the worst by 3.9 eV. Sorted afterwards, those with a face that is said to be made neutral by a partly filled plane, or with a warning of a field, did no better than predicting no change, and those with a gap of over 6 eV were about 1.2 eV off. The work and the dipole are unchecked. About a fifth of the library was added after this comparison: most of its magnets, ordered alloys and semimetals, every crystal of over 24 atoms, and those with Pr, Nd or a noble gas.", "properties": {"valence offset": {"bar": "missed, with a mean error in a change of 0.92 eV, against a bar of 0.35 and 1.76 for predicting no change", "least_change_taken_as_resolved": "0.95 eV"}, "conduction offset": {"bar": "missed, with a mean error in a change of 0.70 eV, against a bar of 0.35 and 1.42 for predicting no change", "least_change_taken_as_resolved": "0.95 eV"}}}, "warnings": ["Nothing tests whether the two crystals would react, or whether this interface could be grown. Other faces, endings or oxygen contents can give very different values."], "caution": "Some of these results are doubtful; see the notes after them.", "substrate": {"formula": "NbRuSb", "space_group": "F-43m", "lattice_lengths_A": [6.15, 6.15, 6.15], "face": "(100)", "cells_in_the_ending": 2, "outer_planes_before_relaxing": "Ru, Nb₂Sb₂ at 1.5 Å", "hse06_gap_eV": 0.99, "spin_orbit_coupling_included": true, "bare_ionisation_energy_eV": 4.55, "bare_electron_affinity_eV": 3.56}, "film": {"formula": "SnO", "space_group": "P4/nmm", "lattice_lengths_A": [3.797, 3.797, 4.771], "face": "(001)", "cells_in_the_ending": 1, "outer_planes_before_relaxing": "Sn, O₂ at 1.2 Å, Sn at 2.3 Å", "hse06_gap_eV": 0.24, "spin_orbit_coupling_included": true, "bare_ionisation_energy_eV": 4.28, "bare_electron_affinity_eV": 4.03}, "fit": "5 cells of SnO(001) on 4 of NbRuSb(100), with [2-10] along [01-1], in 75.6 Å² and 196 atoms; the film is strained by +2.4% and +2.4% in the plane and −0.8% along its normal", "values": {"valence_offset_eV": 0.59, "conduction_offset_eV": -0.16, "work_of_separation_J_per_m2": 1.24, "shortest_distance_across_A": 2.54, "interface_dipole_eV": 0.32, "alignment": "straddling (type I), with the lower conduction edge in SnO and the higher valence edge in SnO"}, "standard_errors": {"valence_offset_eV": 0.2, "conduction_offset_eV": 0.2}, "definitions": {"valence_offset_eV": "The film's valence edge less the substrate's.", "conduction_offset_eV": "The film's conduction edge less the substrate's.", "work_of_separation_J_per_m2": "The energy to part the interface into two relaxed slabs, with the film still strained.", "shortest_distance_across_A": "The shortest distance between an atom of the substrate and one of the film.", "interface_dipole_eV": "How far joining raises the film's levels against the substrate's, from where a common vacuum level puts them.", "standard_errors": "Rough allowances for tied endings, a field in a slab or charge in r²SCAN's bands. They aren't statistical, and leave out the method's own error."}, "search": ["the learned potential PET-MAD, with D3's dispersion, relaxed 32 placings, and has a work of separation of 1.06 J/m² for this one", "NbRuSb(100) is made neutral by a partly filled outer plane, and ends, before relaxing and in 2 cells of its face, in Ru, Nb₂Sb₂ at 1.5 Å", "SnO ends, before relaxing and in one cell of its face, in Sn, O₂ at 1.2 Å, Sn at 2.3 Å"], "other_endings": [], "bonding": "shortest distance across 2.54 Å (Sn–Ru, the film's atom first); contacts within 1.17 times their covalent radii and 0.7 Å of both atoms' shortest: Sn–Ru 5.3 per nm² at 2.54–3.07 Å, Sn–Sb 1.3 per nm² at 3.02 Å, Sn–Nb 5.3 per nm² at 3.03–3.40 Å", "structure": {"cell_A": [[0.0, 8.697, 0.0], [-8.697, 0.0, 0.0], [0.0, 0.0, 60.48]], "symbols": "Ru Nb Sb Nb Sb Ru Ru Nb Sb Nb Sb Ru Ru Nb Sb Nb Sb Ru Ru Nb Sb Nb Sb Ru Ru Nb Sb Nb Sb Ru Ru Nb Sb Nb Sb Ru Ru Nb Sb Nb Sb Ru Ru Nb Sb Nb Sb Ru Ru Nb Sb Nb Sb Ru Ru Nb Sb Nb Sb Ru Ru Nb Sb Nb Sb Ru Ru Nb Sb Nb Sb Ru Ru Nb Sb Nb Sb Ru Ru Nb Sb Nb Sb Ru Ru Nb Sb Nb Sb Ru Ru Nb Sb Nb Sb Ru Sn O O Sn Sn O O Sn Sn O O Sn Sn O O Sn Sn O O Sn Sn O O Sn Sn O O Sn Sn O O Sn Sn O O Sn Sn O O Sn Sn O O Sn Sn O O Sn Sn O O Sn Sn O O Sn Sn O O Sn Sn O O Sn Sn O O Sn Sn O O Sn Sn O O Sn Sn O O Sn Sn O O Sn Sn O O Sn Sn O O Sn Sn O O Sn Sn O O Sn", "substrate_atoms": 96, "positions_from_the_learned_potential_A": [[-6.52, 4.36, 6.56], [-6.52, 2.33, 7.88], [-0.25, 4.35, 7.59], [-2.17, 2.02, 7.88], [-4.1, 4.35, 7.59], [-8.69, 2.18, 9.3], [-8.7, 6.53, 9.3], [-4.33, 4.35, 10.8], [-2.17, 2.17, 10.86], [-0.01, 4.35, 10.81], [-6.52, 2.18, 10.86], [-6.52, 4.35, 12.36], [-2.17, 4.35, 12.36], [-6.52, 2.17, 13.89], [0.0, 4.35, 13.89], [-6.52, 6.52, 13.89], [0.0, 0.0, 13.89], [-0.0, 2.17, 15.43], [-0.0, 6.52, 15.43], [-4.35, 4.35, 16.97], [-6.52, 6.52, 16.97], [0.0, 4.35, 16.97], [-6.52, 2.17, 16.97], [-6.52, 4.35, 18.51], [-2.17, 4.35, 18.51], [-2.17, 6.52, 20.04], [0.0, 4.35, 20.04], [-2.17, 2.17, 20.04], [0.0, 0.0, 20.04], [0.0, 2.17, 21.58], [0.0, 6.52, 21.58], [-4.35, 4.35, 23.12], [-6.52, 6.52, 23.12], [0.0, 4.35, 23.12], [-6.52, 2.17, 23.12], [-6.52, 4.35, 24.66], [-2.17, 4.35, 24.66], [-2.18, 6.53, 26.2], [-0.0, 4.35, 26.15], [-2.18, 2.17, 26.19], [-8.69, 8.69, 26.14], [-0.0, 2.17, 27.66], [-8.69, 6.52, 27.68], [-8.66, 8.69, 29.14], [-2.17, 1.97, 29.3], [-0.05, 4.35, 29.14], [-6.52, 2.37, 29.27], [-1.95, 4.28, 30.52], [-2.17, 0.01, 6.56], [-2.17, 6.68, 7.88], [-4.59, 0.01, 7.59], [-6.52, 6.37, 7.88], [-8.45, 0.01, 7.59], [-4.35, 6.53, 9.3], [-4.35, 2.18, 9.3], [-8.68, 0.0, 10.8], [-6.52, 6.52, 10.86], [-4.36, 0.0, 10.81], [-2.17, 6.53, 10.86], [-2.17, 0.0, 12.36], [-6.52, 0.0, 12.36], [-2.17, 6.52, 13.89], [-4.35, 0.0, 13.89], [-2.17, 2.17, 13.89], [-4.35, 4.35, 13.89], [-4.35, 6.52, 15.43], [-4.35, 2.17, 15.43], [0.0, 0.0, 16.97], [-2.17, 2.17, 16.97], [-4.35, 0.0, 16.97], [-2.17, 6.52, 16.97], [-2.17, 0.0, 18.51], [-6.52, 0.0, 18.51], [-6.52, 2.17, 20.04], [-4.35, 0.0, 20.04], [-6.52, 6.52, 20.04], [-4.35, 4.35, 20.04], [-4.35, 6.52, 21.58], [-4.35, 2.17, 21.58], [0.0, 0.0, 23.12], [-2.17, 2.17, 23.12], [-4.35, 0.0, 23.12], [-2.17, 6.52, 23.12], [-2.17, 0.0, 24.66], [-6.52, 0.0, 24.66], [-6.52, 2.18, 26.18], [-4.35, 8.69, 26.2], [-6.51, 6.52, 26.2], [-4.35, 4.35, 26.2], [-4.34, 6.52, 27.78], [-4.34, 2.17, 27.74], [-4.27, 4.34, 29.3], [-6.53, 6.37, 29.35], [-4.41, 0.02, 29.3], [-2.16, 6.68, 29.35], [-6.75, 0.08, 30.52], [-7.93, 4.82, 53.92], [-0.98, 3.95, 52.79], [-7.06, 3.08, 52.79], [-0.1, 2.21, 51.66], [-7.94, 4.81, 49.02], [-0.98, 3.94, 47.9], [-7.07, 3.07, 47.9], [-0.11, 2.21, 46.77], [-7.94, 4.81, 44.29], [-0.98, 3.94, 43.17], [-7.07, 3.07, 43.17], [-0.11, 2.21, 42.04], [-7.94, 4.81, 39.56], [-0.98, 3.94, 38.44], [-7.07, 3.07, 38.44], [-0.11, 2.21, 37.31], [-7.84, 4.68, 34.64], [-1.07, 4.09, 34.02], [-7.0, 3.21, 33.17], [-8.4, 1.99, 31.91], [-4.45, 6.56, 53.92], [-6.19, 5.69, 52.79], [-3.59, 4.82, 52.79], [-5.32, 3.95, 51.66], [-4.46, 6.55, 49.02], [-6.2, 5.68, 47.9], [-3.59, 4.81, 47.9], [-5.33, 3.95, 46.77], [-4.46, 6.55, 44.29], [-6.2, 5.68, 43.17], [-3.59, 4.81, 43.17], [-5.33, 3.95, 42.04], [-4.46, 6.55, 39.56], [-6.2, 5.68, 38.44], [-3.59, 4.81, 38.44], [-5.33, 3.95, 37.31], [-4.46, 6.49, 34.67], [-6.09, 5.76, 33.34], [-3.65, 4.68, 33.6], [-5.18, 4.03, 32.23], [-6.19, 1.34, 53.92], [-7.93, 0.47, 52.79], [-5.33, 8.3, 52.79], [-7.06, 7.43, 51.66], [-6.2, 1.34, 49.02], [-7.94, 0.47, 47.9], [-5.33, 8.29, 47.9], [-7.07, 7.43, 46.77], [-6.2, 1.34, 44.29], [-7.94, 0.47, 43.17], [-5.33, 8.29, 43.17], [-7.07, 7.43, 42.04], [-6.2, 1.34, 39.56], [-7.94, 0.47, 38.44], [-5.33, 8.29, 38.44], [-7.07, 7.43, 37.31], [-6.16, 1.49, 34.57], [-7.98, 0.57, 33.69], [-5.32, 8.35, 33.66], [-7.1, 7.48, 32.67], [-2.71, 3.08, 53.92], [-4.46, 2.21, 52.79], [-1.85, 1.34, 52.79], [-3.58, 0.47, 51.66], [-2.72, 3.07, 49.02], [-4.46, 2.21, 47.9], [-1.85, 1.33, 47.9], [-3.59, 0.47, 46.77], [-2.72, 3.07, 44.29], [-4.46, 2.21, 43.17], [-1.85, 1.33, 43.17], [-3.59, 0.47, 42.04], [-2.72, 3.07, 39.56], [-4.46, 2.21, 38.44], [-1.85, 1.33, 38.44], [-3.59, 0.47, 37.31], [-2.77, 2.9, 34.59], [-4.55, 2.18, 33.17], [-2.09, 1.17, 33.32], [-3.75, 0.37, 32.28], [-0.97, 8.3, 53.92], [-2.72, 7.43, 52.79], [-0.11, 6.56, 52.79], [-1.84, 5.69, 51.66], [-0.98, 8.29, 49.02], [-2.72, 7.42, 47.9], [-0.11, 6.55, 47.9], [-1.85, 5.69, 46.77], [-0.98, 8.29, 44.29], [-2.72, 7.42, 43.17], [-0.11, 6.55, 43.17], [-1.85, 5.69, 42.04], [-0.98, 8.29, 39.56], [-2.72, 7.42, 38.44], [-0.11, 6.55, 38.44], [-1.85, 5.69, 37.31], [-1.11, 8.45, 34.62], [-2.78, 7.27, 33.45], [-0.05, 6.57, 33.62], [-1.77, 5.57, 32.73]], "relaxed_positions_A": [[-6.52, 4.36, 6.56], [-6.52, 2.33, 7.88], [-0.25, 4.35, 7.59], [-2.17, 2.02, 7.88], [-4.1, 4.35, 7.59], [-8.69, 2.18, 9.3], [-8.7, 6.53, 9.3], [-4.33, 4.35, 10.8], [-2.17, 2.17, 10.86], [-0.01, 4.35, 10.81], [-6.52, 2.18, 10.86], [-6.52, 4.35, 12.36], [-2.17, 4.35, 12.36], [-6.52, 2.17, 13.89], [0.0, 4.35, 13.89], [-6.52, 6.52, 13.89], [0.0, 0.0, 13.89], [0.0, 2.17, 15.43], [0.0, 6.52, 15.43], [-4.35, 4.35, 16.97], [-6.52, 6.52, 16.97], [0.0, 4.35, 16.97], [-6.52, 2.17, 16.97], [-6.52, 4.35, 18.51], [-2.17, 4.35, 18.51], [-2.17, 6.52, 20.04], [0.0, 4.35, 20.04], [-2.17, 2.17, 20.04], [0.0, 0.0, 20.04], [0.0, 2.17, 21.58], [0.0, 6.52, 21.58], [-4.35, 4.35, 23.12], [-6.52, 6.52, 23.12], [0.0, 4.35, 23.12], [-6.52, 2.17, 23.12], [-6.52, 4.35, 24.66], [-2.17, 4.35, 24.66], [-2.17, 6.53, 26.22], [0.0, 4.36, 26.16], [-2.18, 2.17, 26.19], [-8.7, 8.69, 26.16], [0.01, 2.17, 27.66], [-8.68, 6.53, 27.7], [-8.71, 8.68, 29.19], [-2.19, 1.96, 29.26], [-0.02, 4.34, 29.16], [-6.48, 2.39, 29.25], [-1.96, 4.24, 30.52], [-2.17, 0.01, 6.56], [-2.17, 6.68, 7.88], [-4.59, 0.01, 7.59], [-6.52, 6.37, 7.88], [-8.45, 0.01, 7.59], [-4.35, 6.53, 9.3], [-4.35, 2.18, 9.3], [-8.68, 0.0, 10.8], [-6.52, 6.52, 10.86], [-4.36, 0.0, 10.81], [-2.17, 6.53, 10.86], [-2.17, 0.0, 12.36], [-6.52, 0.0, 12.36], [-2.17, 6.52, 13.89], [-4.35, 0.0, 13.89], [-2.17, 2.17, 13.89], [-4.35, 4.35, 13.89], [-4.35, 6.52, 15.43], [-4.35, 2.17, 15.43], [0.0, 0.0, 16.97], [-2.17, 2.17, 16.97], [-4.35, 0.0, 16.97], [-2.17, 6.52, 16.97], [-2.17, 0.0, 18.51], [-6.52, 0.0, 18.51], [-6.52, 2.17, 20.04], [-4.35, 0.0, 20.04], [-6.52, 6.52, 20.04], [-4.35, 4.35, 20.04], [-4.35, 6.52, 21.58], [-4.35, 2.17, 21.58], [0.0, 0.0, 23.12], [-2.17, 2.17, 23.12], [-4.35, 0.0, 23.12], [-2.17, 6.52, 23.12], [-2.17, 0.0, 24.66], [-6.52, 0.0, 24.66], [-6.52, 2.18, 26.18], [-4.35, 8.68, 26.2], [-6.52, 6.52, 26.22], [-4.34, 4.37, 26.21], [-4.34, 6.54, 27.79], [-4.33, 2.17, 27.7], [-4.27, 4.33, 29.33], [-6.52, 6.39, 29.36], [-4.39, 0.0, 29.32], [-2.17, 6.64, 29.36], [-6.78, 0.12, 30.53], [-7.98, 4.77, 53.77], [-1.02, 3.9, 52.64], [-7.11, 3.03, 52.64], [-0.15, 2.16, 51.51], [-7.98, 4.76, 48.87], [-1.03, 3.89, 47.75], [-7.11, 3.02, 47.75], [-0.16, 2.16, 46.62], [-7.98, 4.76, 44.14], [-1.03, 3.89, 43.02], [-7.11, 3.02, 43.02], [-0.16, 2.16, 41.89], [-7.98, 4.76, 39.41], [-1.03, 3.89, 38.29], [-7.11, 3.02, 38.29], [-0.16, 2.16, 37.16], [-7.89, 4.65, 34.57], [-1.11, 4.0, 33.96], [-7.06, 3.24, 33.08], [-8.43, 2.41, 31.56], [-4.5, 6.51, 53.77], [-6.24, 5.64, 52.64], [-3.63, 4.77, 52.64], [-5.37, 3.9, 51.51], [-4.5, 6.5, 48.87], [-6.24, 5.63, 47.75], [-3.63, 4.76, 47.75], [-5.37, 3.89, 46.62], [-4.5, 6.5, 44.14], [-6.24, 5.63, 43.02], [-3.63, 4.76, 43.02], [-5.37, 3.89, 41.89], [-4.5, 6.5, 39.41], [-6.24, 5.63, 38.29], [-3.63, 4.76, 38.29], [-5.37, 3.89, 37.16], [-4.48, 6.51, 34.67], [-6.1, 5.79, 33.35], [-3.69, 4.68, 33.64], [-5.15, 4.04, 32.21], [-6.24, 1.29, 53.77], [-7.98, 0.42, 52.64], [-5.37, 8.25, 52.64], [-7.11, 7.38, 51.51], [-6.24, 1.28, 48.87], [-7.98, 0.41, 47.75], [-5.37, 8.24, 47.75], [-7.11, 7.37, 46.62], [-6.24, 1.28, 44.14], [-7.98, 0.41, 43.02], [-5.37, 8.24, 43.02], [-7.11, 7.37, 41.89], [-6.24, 1.28, 39.41], [-7.98, 0.41, 38.29], [-5.37, 8.24, 38.29], [-7.11, 7.37, 37.16], [-6.22, 1.45, 34.52], [-7.91, 0.29, 33.91], [-5.28, 8.36, 33.64], [-7.16, 7.49, 32.67], [-2.76, 3.03, 53.77], [-4.5, 2.16, 52.64], [-1.89, 1.29, 52.64], [-3.63, 0.42, 51.51], [-2.76, 3.02, 48.87], [-4.5, 2.15, 47.75], [-1.89, 1.28, 47.75], [-3.63, 0.42, 46.62], [-2.76, 3.02, 44.14], [-4.5, 2.15, 43.02], [-1.89, 1.28, 43.02], [-3.63, 0.42, 41.89], [-2.76, 3.02, 39.41], [-4.5, 2.15, 38.29], [-1.89, 1.28, 38.29], [-3.63, 0.42, 37.16], [-2.81, 2.87, 34.62], [-4.57, 2.21, 33.17], [-2.15, 1.13, 33.43], [-3.75, 0.39, 32.29], [-1.02, 8.25, 53.77], [-2.76, 7.38, 52.64], [-0.15, 6.51, 52.64], [-1.89, 5.64, 51.51], [-1.02, 8.24, 48.87], [-2.77, 7.37, 47.75], [-0.16, 6.5, 47.75], [-1.89, 5.63, 46.62], [-1.02, 8.24, 44.14], [-2.77, 7.37, 43.02], [-0.16, 6.5, 43.02], [-1.89, 5.63, 41.89], [-1.02, 8.24, 39.41], [-2.77, 7.37, 38.29], [-0.16, 6.5, 38.29], [-1.89, 5.63, 37.16], [-1.14, 8.39, 34.65], [-2.77, 7.22, 33.44], [-0.08, 6.43, 33.52], [-1.83, 5.51, 32.72]], "largest_force_eV_per_A": 0.064}, "notes_on_the_results": {"known_limit": "The crystals have begun to react or mix, which the values include, where atoms have lost at least half of their shortest bonds to their own crystal and are bonded to the other: 1 Sn of SnO (from O to Ru). Our DFT code often warns that a k-mesh, which is shifted off Γ, lacks the crystal's symmetry. For 107 bulk crystals with that warning, the HSE06 gaps were within 0.1 eV of VASP's. Its effect on the slabs is untested.", "warnings": ["Alone, the slab of NbRuSb has states deep in its gap, as a face that isn't fully reconstructed does. Its bare levels, the dipole and the work may therefore be far from a real surface's.", "r²SCAN all but closes SnO's gap, so its edges are less sure.", "In r²SCAN's narrower gaps the two crystals' bands overlap, so charge that passes between them may make the offsets too small."]}, "run_times": ["structure search with the learned potential PET-MAD and D3 (196 atoms): 402 s on 16 vCPUs (AMD EPYC).", "r²SCAN+rVV10 potentials and edges of a bulk crystal in our DFT code, 2 runs (3 to 4 atoms): 7 s each on 16 vCPUs (Intel Xeon).", "HSE06 band edges of a bulk crystal in our DFT code, 2 runs (3 to 4 atoms): 8 to 9 s each on 16 vCPUs (AMD EPYC).", "r²SCAN+rVV10 relaxation of a slab in our DFT code, 3 runs (96 to 196 atoms): 60 to 927 s each on 16 vCPUs (AMD EPYC, Intel Xeon).", "r²SCAN+rVV10 single point of a slab in our DFT code (196 atoms): 376 s on 60 vCPUs (AMD EPYC).", "r²SCAN+rVV10 single point of a slab in our DFT code, 2 runs (96 to 100 atoms): 138 to 155 s each on 16 vCPUs (AMD EPYC)."]}